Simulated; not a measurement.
{"formula": "SrBi3Ru4O14", "space_group": "C2", "property": "orbital make-up of the electronic states", "method": {"name": "r²SCAN, with Löwdin's projections of the states", "program": "our DFT code", "known_error": "In our tests on 61 crystals, our DFT code and VASP agreed within 0.05 eV on a centre and 1 point on a share nine times in ten, but another choice of orbitals often changes a share by 10 to 60% of itself, and typically moves a centre by 0.1 eV, or by 0.3 for an early metal's d and 0.7 for a metal's p."}, "notes": ["Our DFT code projects the states on free atoms' orbitals, made orthogonal by Löwdin's method, and our own script averages over energy, so counts and shares are approximate.", "A shell's centre is the mean energy of the middle 80% of its filled states, over all its element's atoms, and its marks are the means around their 10% and 90% points. Its count includes its share of the bonds, so a formally empty shell has one too.", "What a shell has below the lowest energy that is counted, as in the 2s bands of N, O and F, is left out, so its count can be short.", "Energies are from the Fermi level, and states are counted down to −12 eV, or −17 for Bi 6s. A shell may have gaps between its marks, so its centre is a mean and needn't be a level. Weight in a distant band can pull a mark far out, and the centre too.", "Densities of states are of both spins, and are converged to about 5%, except beside narrow peaks and in dips. Those at the Fermi level are averaged over about 0.1 eV, so beside a steep edge they take in its tail.", "The rest of the states lies in shells that aren't named, such as most elements' outer s, or in no orbital, as between the atoms. Most metals' empty p shells aren't projected on, so their neighbours' counts and shares take in part of that weight.", "The empty d shell of Sr is projected on for the shares, and not for the counts.", "The d shell of Sr is wide enough to take in part of the neighbours' states, so its weight at the Fermi level can be too high.", "These states are calculated without spin–orbit coupling, which would split Bi 6p.", "The remaining notes are on the crystal's structure and ground state.", "A non-collinear magnetic order, of which none was calculated, may be lower.", "Without a U, r²SCAN can turn an insulating oxide or halide with moments into a metal.", "The magnetic orders were compared without spin–orbit coupling, which is strong on Ru, and can change which is lowest.", "r²SCAN can give a metal moments that are too large, or that the real one lacks, and can choose the wrong order."], "structure": {"cell": {"a": 12.665, "b": 7.347, "c": 7.313, "beta": 125.09}, "sites": [["Sr", "2a", 0, 0, 0], ["Bi", "2b", 0, 0.9782, 0.5], ["Bi", "4c", 0.2342, 0.2706, 0.9759], ["Ru", "2a", 0, 0.5033, 0], ["Ru", "2b", 0, 0.5026, 0.5], ["Ru", "4c", 0.2492, 0.7532, 0.4986], ["O", "4c", 0.0739, 0.4962, 0.8227], ["O", "4c", 0.1219, 0.7027, 0.5688], ["O", "4c", 0.127, 0.3087, 0.5794], ["O", "4c", 0.1295, 0.6956, 0.1805], ["O", "4c", 0.1305, 0.0057, 0.8705], ["O", "4c", 0.1298, 0.3091, 0.1771], ["O", "4c", 0.1733, 0.0024, 0.4317]], "relaxed_in": "r²SCAN", "starting_structure": "a guess, made by putting other elements into another crystal's structure, and relaxing or resizing it with learned potentials"}, "values": {"filled_shells": {"Bi 6s": {"electrons_per_atom": 1.8, "centre_eV": -9.38, "lower_mark_eV": -11.2, "upper_mark_eV": -2.0}, "Bi 6p": {"electrons_per_atom": 1.3, "centre_eV": -5.0, "lower_mark_eV": -7.1, "upper_mark_eV": -1.3}, "Ru 4d": {"electrons_per_atom": 5.9, "centre_eV": -3.72, "lower_mark_eV": -7.2, "upper_mark_eV": -0.5}, "O 2p": {"electrons_per_atom": 4.9, "centre_eV": -4.34, "lower_mark_eV": -7.0, "upper_mark_eV": -2.0}}, "states_at_the_fermi_level_per_eV_per_atom": 0.21, "mean_states_per_eV_per_atom_in_ranges_from_the_fermi_level": {"−1.5 to 0 eV": 0.43, "−0.3 to 0 eV": 0.29, "0 to 0.3 eV": 0.23, "0 to 1.5 eV": 0.27}, "shares_at_the_fermi_level_percent": {"Ru 4d": 68, "O 2p": 23, "Bi 6p": 6, "Bi 6s": 1, "the rest": 2}, "states_at_the_fermi_level_per_eV_per_atom_of_its_element": {"Sr 4d": 0.009, "Bi 6s": 0.018, "Bi 6p": 0.097, "Ru 4d": 0.79, "O 2p": 0.077}}, "ground_state": {"method": "r²SCAN", "program": "our DFT code", "energy_above_hull_meV_per_atom": 0, "magnetic_order": "ferrimagnetic"}, "notes_on_the_results": {"notes": ["Within 1.5 eV of the Fermi level the density of states, per eV and atom and averaged over about 0.1 eV, is highest (0.71) at −1.30 eV. It stays above half of that from −1.53 to −0.93 eV, which reaches beyond those 1.5 eV. Within 1.5 eV of the Fermi level it is lowest (0.014) at the upper end of that range.", "The remaining notes are on the crystal's structure and ground state.", "The crystal's relaxation began in space group P1 with 22 atoms in the primitive cell, and ended within 0.03 Å of the higher symmetry of space group C2."]}, "run_times": {"this_property": ["Our DFT code, r²SCAN single point with density of states, 2 runs (22 atoms, 6×6×6 k-mesh, 11×11×11 k-mesh for the density of states, spin-polarised): 11 min each on 16 vCPUs (AMD EPYC).", "Of these, the runs added for the analysis of the shells (methods run: r²SCAN) used 2.9 vCPU-hours.", "Of these, the runs added for the analysis of the Fermi level (methods run: r²SCAN) used 2.8 vCPU-hours.", "A calculation may also rest on runs that weren't added for it."]}}